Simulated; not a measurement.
{"formula": "Mg2(Se2O5)(SeO3)", "space_group": "P-1", "property": "effective masses", "method": {"name": "r²SCAN without spin–orbit coupling or phonons, as the bare bands' conductivity masses, averaged over each edge's carriers at 300 K", "program": "The DFT code and BoltzTraP2 26.3.1"}, "notes": ["A carrier's mass is the harmonic mean over directions.", "The distance to the next band is the least at one k-point, among the states within 0.1 eV of the edge.", "The remaining notes are on the crystal's structure and ground state.", "The gap in r²SCAN is typically 20 to 30% too narrow, by our tests."], "caution": "Some of these results are doubtful; see the notes after them.", "structure": {"cell": {"a": 5.707, "b": 8.002, "c": 7.457, "alpha": 92.53, "beta": 91.36, "gamma": 87.72}, "sites": [["Mg", "2i", 0.1673, 0.3202, 0.012], ["Mg", "2i", 0.1768, 0.5427, 0.6588], ["Se", "2i", 0.3025, 0.1906, 0.4138], ["Se", "2i", 0.1825, 0.9297, 0.7534], ["Se", "2i", 0.3359, 0.6815, 0.2343], ["O", "2i", 0.1115, 0.0241, 0.3336], ["O", "2i", 0.1059, 0.3394, 0.4886], ["O", "2i", 0.106, 0.5543, 0.1596], ["O", "2i", 0.1266, 0.7457, 0.8461], ["O", "2i", 0.1972, 0.0777, 0.9118], ["O", "2i", 0.4024, 0.4144, 0.8322], ["O", "2i", 0.3885, 0.2546, 0.2188], ["O", "2i", 0.3597, 0.6432, 0.4548]], "relaxed_in": "r²SCAN", "starting_structure": "a guess, made by putting other elements into another crystal's structure, and relaxing or resizing it with learned potentials"}, "values": {"electron_mass_mₑ": 5.0, "electron_masses_by_direction_mₑ": {"at 16° from [110]": 3.4, "at 25° from the normal to the bc plane": 4.4, "at 17° from c": 13}, "electron_density_of_states_mass_mₑ": 4.9, "effective_density_of_conduction_states_at_300_K_per_cm3": 2.7e+20, "conduction_bottom_at": "Γ", "distance_to_the_next_conduction_band_eV": 0.13, "hole_mass_mₑ": 6.3, "hole_masses_by_direction_mₑ": {"at 13° from [1−10]": 2.7, "at 15° from [101]": 16, "at 26° from [10−1]": 20}, "hole_density_of_states_mass_mₑ": 7.4, "effective_density_of_valence_states_at_300_K_per_cm3": 5e+20, "valence_top_at": "Γ", "distance_to_the_next_valence_band_eV": 0.02}, "ground_state": {"method": "r²SCAN", "program": "dft", "energy_above_hull_meV_per_atom": 48, "magnetic_order": "none"}, "notes_on_the_results": {"notes": ["The remaining notes are on the crystal's structure and ground state.", "The crystal's relaxation moved far from the starting structure.", "Another structure of this formula, one built by analogy with a form of Mg₂Te₃O₈, in space group C2/c, lies 27 meV per atom below the crystal."], "on_the_method": {"known_error": "We have no test on bands as narrow as its electrons' and holes', whose masses depend strongly on the functional, and whose real carriers often hop as small polarons."}}, "run_times": {"this_property": ["r²SCAN single point with band energies, 6 runs (26 atoms, 36 k-points): from 8 s (bands at 1 k-point) to 34 s (bands at 320 k-points) on 16 vCPUs (AMD EPYC), summing to 2.3 min.", "BoltzTraP2, band interpolation and Boltzmann transport (26 atoms, 7 bands, 475 irreducible k-points): 9 s on 4 vCPUs (AMD EPYC).", "Together these used 38 vCPU-minutes."]}}